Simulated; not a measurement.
{"formula": "CsGd(NH2)4", "space_group": "Cc", "property": "orbital make-up of the electronic states", "method": {"name": "r²SCAN, with Löwdin's projections of the states", "program": "our DFT code", "known_error": "In our tests on 61 crystals, our DFT code and VASP agreed within 0.05 eV on a centre and 1 point on a share nine times in ten, but another choice of orbitals often changes a share by 10 to 60% of itself, and typically moves a centre by 0.1 eV, or by 0.3 for an early metal's d and 0.7 for a metal's p."}, "notes": ["Our DFT code projects the states on free atoms' orbitals, made orthogonal by Löwdin's method, and our own script averages over energy, so counts and shares are approximate.", "A shell's centre is the mean energy of the middle 80% of its filled states, over all its element's atoms, and its marks are the means around their 10% and 90% points. Its count includes its share of the bonds, so a formally empty shell has one too.", "What a shell has below the lowest energy that is counted, as in the 2s bands of N, O and F, is left out, so its count can be short.", "r²SCAN puts Gd's filled 4f states about 3 eV too high, and its empty ones too low.", "Energies are from the valence-band top, and states are counted down to −12 eV, or −17 for Cs 5p. A shell may have gaps between its marks, so its centre is a mean and needn't be a level. Weight in a distant band can pull a mark far out, and the centre too.", "The shares of the highest filled and the lowest empty state are means over any states that are degenerate with them. Those within 0.3 eV can differ, since a flatter band nearby can outweigh that state.", "The empty d shell of Cs isn't projected on, so the other atoms' shares take in part of that weight.", "The d shell of Gd is wide enough to take in part of the neighbours' states, so its weight in the filled states can be too high.", "These states are calculated without spin–orbit coupling, which would split Cs 5p and Gd 4f.", "The remaining notes are on the crystal's structure and ground state.", "The gap in r²SCAN is typically 20 to 30% too narrow, by our tests.", "r²SCAN can choose the wrong magnetic order, or give one to a crystal that really has none."], "caution": "Some of these results are doubtful; see the notes after them.", "values": {"filled_shells": {"Cs 5p": {"electrons_per_atom": 6.0, "centre_eV": -7.77, "lower_mark_eV": -7.9, "upper_mark_eV": -7.2}, "Gd 5d": {"electrons_per_atom": 1.2, "centre_eV": -2.19, "lower_mark_eV": -4.7, "upper_mark_eV": -0.3}, "Gd 4f": {"electrons_per_atom": 7.1, "centre_eV": -2.66, "lower_mark_eV": -3.0, "upper_mark_eV": -2.3}, "N 2p": {"electrons_per_atom": 4.4, "centre_eV": -2.64, "lower_mark_eV": -6.1, "upper_mark_eV": -0.2}, "H 1s": {"electrons_per_atom": 0.4, "centre_eV": -5.57, "lower_mark_eV": -6.4, "upper_mark_eV": -2.9}}, "shares_within_0.3_eV_of_the_valence_band_top_percent": {"N 2p": 89, "Gd 5d": 4, "Gd 4f": 2, "the rest": 5}, "shares_within_0.3_eV_of_the_conduction_band_bottom_percent": {"H 1s": 14, "N 2p": 7, "the rest": 78}, "shares_of_the_highest_filled_state_percent": {"N 2p": 88, "Gd 5d": 5, "Gd 4f": 2, "the rest": 4}, "shares_of_the_lowest_empty_state_percent": {"H 1s": 14, "N 2p": 4, "the rest": 82}}, "structure": {"cell": {"a": 7.285, "b": 18.027, "c": 5.877, "beta": 112.59}, "sites": [["Cs", "4a", 0, 0.1918, 0], ["Gd", "4a", -0.0117, 0.4342, 1.0014], ["N", "4a", 0.2115, 0.3469, 0.9339], ["N", "4a", 0.1839, 0.4585, 0.4331], ["N", "4a", 0.29, 0.0408, 0.071], ["N", "4a", 0.2915, 0.1586, 0.5885], ["H", "4a", 0.1809, 0.3135, 0.784], ["H", "4a", 0.1531, 0.0173, 1.0233], ["H", "4a", 0.1438, 0.1594, 0.5559], ["H", "4a", 0.1854, 0.4246, 0.573], ["H", "4a", 0.2813, 0.0726, 0.9234], ["H", "4a", 0.3378, 0.374, 0.9455], ["H", "4a", 0.3257, 0.4776, 0.4851], ["H", "4a", 0.3566, 0.181, 0.7608]], "relaxed_in": "r²SCAN", "starting_structure": "a guess, made by putting other elements into another crystal's structure, and relaxing or resizing it with learned potentials"}, "ground_state": {"method": "r²SCAN", "program": "our DFT code", "energy_above_hull_meV_per_atom": 0, "magnetic_order": "antiferromagnetic"}, "notes_on_the_results": {"notes": ["The highest energy at which Cs 5p holds most of the states is −7.48 eV, and the next band begins 1.00 eV above that.", "The rest of the states lies in shells that aren't named, such as most elements' outer s, or in no orbital, as between the atoms. At the conduction-band bottom it is so large that the named shells are a poor description. Most metals' empty p shells aren't projected on, so their neighbours' counts and shares take in part of that weight."]}, "run_times": {"this_property": ["Our DFT code, r²SCAN single point with density of states (28 atoms, 80 k-points, 810-point k-mesh for the density of states, spin-polarised): 8.5 min on 16 vCPUs (Intel Xeon)."]}}